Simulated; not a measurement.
{"formula": "RaGa2SiS6", "space_group": "P1", "property": "band gap", "method": {"name": "HSE06, without phonons or spin–orbit coupling, but for the values that name the coupling", "program": "dft", "known_error": "In our tests on 150 semiconductors to which it gave 1 to 4 eV, HSE06 missed the measured gap by 0.3 eV on average, and was up to about 1 eV too narrow in ionic ones."}, "notes": ["HSE06's band edges were sought on its k-mesh, at points where the ground state's bands lie at or near their edges, and where its own levels pointed to a narrower gap. So a place that symmetry doesn't fix is usually taken from those bands, and is only rough.", "The change that spin–orbit coupling makes to the gap is from HSE06 made self-consistent with it.", "Coordinates of k are in the reciprocal axes of the conventional cell.", "The remaining notes are on the crystal's structure and ground state.", "Nearly all the compounds of Ra from which the hull is built are copies of like elements' compounds, so a missing competing phase is likelier than usual."], "values": {"band_gap_eV": 3.99, "gap_type": "indirect", "valence_top_at": "near k = (0.27, 0.27, 0.24)", "conduction_bottom_at": "zone-boundary point k = (0, 0.5, −0.5)", "least_direct_gap_eV": 4.12, "least_direct_gap_at": "zone-boundary point k = (0, 0.5, −0.5)", "band_gap_with_spin_orbit_eV": 3.99, "least_direct_gap_with_spin_orbit_eV": 4.12}, "structure": {"cell": {"a": 6.228, "b": 6.292, "c": 6.444, "alpha": 99.58, "beta": 103.38, "gamma": 98.5}, "sites": [["Ra", "1a", 0, 0, 0], ["Ga", "1a", 0.5281, 0.3821, 0.8144], ["Ga", "1a", 0.7871, 0.5234, 0.4082], ["Si", "1a", 0.3712, 0.8065, 0.5467], ["S", "1a", 0.113, 0.5873, 0.2927], ["S", "1a", 0.2489, 0.1081, 0.575], ["S", "1a", 0.4212, 0.7179, 0.856], ["S", "1a", 0.5669, 0.2576, 0.1287], ["S", "1a", 0.6758, 0.8557, 0.4517], ["S", "1a", 0.8633, 0.4341, 0.7385]], "relaxed_in": "r²SCAN", "starting_structure": "a guess, made by putting other elements into another crystal's structure, with its cell estimated from like compounds, by learned potentials and a fit to DFT's volumes"}, "ground_state": {"method": "r²SCAN", "program": "dft", "energy_above_hull_meV_per_atom": 0, "band_gap_eV": 3.39, "band_gap_with_spin_orbit_eV": 3.39, "magnetic_order": "none"}, "run_times": {"this_property": ["HSE06 single point with band energies, 2 runs (10 atoms): 11 s (18 k-points, bands at 2 k-points) and 17 s (3×3×3 k-mesh, bands at 9 k-points) on 16 vCPUs (Intel Xeon).", "HSE06+SOC single point with band energies (10 atoms, 18 k-points, bands at 2 k-points): 4.0 min on 32 vCPUs (Intel Xeon).", "Together these used 2.3 vCPU-hours."]}}